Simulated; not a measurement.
{"material": "Fm-3m AgCl(100) on F-43m InAs(100)", "family": "junctions of semiconductors and insulators", "design": {"substrate": "InAs", "film": "AgCl", "fit": 1}, "method": "One abrupt interface between two stoichiometric slabs in vacuum, at 0 K, with the film strained to the substrate. Indices are on the axes of each space group's standard setting. Each crystal was relaxed beforehand in r²SCAN+rVV10 in VASP. The learned potential PET-MAD ranked its faces and endings, and with D3 chose the arrangement, and but for magnetic metals and some other magnets set the film's thinning and inner displacements and each slab's far face, which DFT holds as they are. r²SCAN+rVV10 in our DFT code (PAW, 480 eV, dipole correction) relaxed up to 6 Å on each side of the interface, and the same atoms of each slab alone, for up to three pairs of endings. The values are those of the pair with the highest work of separation less the cost of its two cuts, which is the potential's less what the bare slabs gain in DFT. Band edges are those of the unstrained bulk crystals in HSE06, plus any spin–orbit shift from r²SCAN in VASP, lined up by the atoms' potentials in each slab's middle, and followed to the interface along any field there.", "check_against_measurements": {"summary": "The valence offsets were compared with published measurements on 103 pairs, whatever face was measured, and the conduction offsets on 40, many of them derived from measured gaps. They were 0.91 and 0.93 eV off (root mean square). Half of the valence offsets were within 0.38 eV, but 19 missed by over 1 eV, and the worst by 3.9 eV. Sorted afterwards, those with a face that is said to be made neutral by a partly filled plane, or with a warning of a field, did no better than predicting no change, and those with a gap of over 6 eV were about 1.2 eV off. The work and the dipole are unchecked. About a fifth of the library was added after this comparison: most of its magnets, ordered alloys and semimetals, every crystal of over 24 atoms, and those with Pr, Nd or a noble gas.", "properties": {"valence offset": {"bar": "missed, with a mean error in a change of 0.92 eV, against a bar of 0.35 and 1.76 for predicting no change", "least_change_taken_as_resolved": "0.95 eV"}, "conduction offset": {"bar": "missed, with a mean error in a change of 0.70 eV, against a bar of 0.35 and 1.42 for predicting no change", "least_change_taken_as_resolved": "0.95 eV"}}}, "known_limit": "Our DFT code often warns that a k-mesh, which is shifted off Γ, lacks the crystal's symmetry. For 107 bulk crystals with that warning, the HSE06 gaps were within 0.1 eV of VASP's. Its effect on the slabs is untested.", "warnings": ["Nothing tests how far the two crystals would react in time, or whether this interface could be grown. Other faces, endings or oxygen contents can give very different values."], "caution": "Some of these results are doubtful; see the notes after them.", "substrate": {"formula": "InAs", "space_group": "F-43m", "lattice_lengths_A": [6.088, 6.088, 6.088], "face": "(100)", "cells_in_the_ending": 2, "outer_planes_before_relaxing": "In, As₂ at 1.5 Å", "on_the_relaxed_bare_face": "each element's outermost atom lies at a depth of 0.0 Å for In and 0.2 Å for As", "hse06_gap_eV": 0.29, "r2scan_rvv10_gap_without_spin_orbit_coupling_eV": 0.12, "spin_orbit_coupling_included": true, "bare_ionisation_energy_eV": 4.79, "bare_electron_affinity_eV": 4.5}, "film": {"formula": "AgCl", "space_group": "Fm-3m", "lattice_lengths_A": [5.502, 5.502, 5.502], "face": "(100)", "cells_in_the_ending": 1, "outer_planes_before_relaxing": "AgCl, AgCl at 2.8 Å", "on_the_relaxed_bare_face": "each element's outermost atom lies at a depth of 0.0 Å for Cl and 0.4 Å for Ag", "note": "The lattice lengths are the unstrained crystal's, and the bare levels the strained film's.", "hse06_gap_eV": 2.36, "r2scan_rvv10_gap_without_spin_orbit_coupling_eV": 1.42, "spin_orbit_coupling_included": true, "bare_ionisation_energy_eV": 6.35, "bare_electron_affinity_eV": 3.99}, "fit": "5 cells of AgCl(100) on 4 of InAs(100), with [031] along [01-1], in 74.1 Å² and 144 atoms; the film is strained by −1.0% and −1.0% in the plane and +1.2% along its normal", "values": {"valence_offset_eV": -1.32, "conduction_offset_eV": 0.75, "work_of_separation_J_per_m2": 0.78, "shortest_distance_across_A": 2.51, "interface_dipole_eV": 0.23, "alignment": "straddling (type I), with the lower conduction edge in InAs and the higher valence edge in InAs"}, "standard_errors": {}, "definitions": {"valence_offset_eV": "The film's valence edge less the substrate's.", "conduction_offset_eV": "The film's conduction edge less the substrate's.", "work_of_separation_J_per_m2": "The energy to part the interface into two relaxed slabs, with the film still strained.", "shortest_distance_across_A": "The shortest distance between an atom of the substrate and one of the film.", "interface_dipole_eV": "How far joining raises the film's levels against the substrate's, from where a common vacuum level puts them."}, "search": ["the learned potential PET-MAD, with D3's dispersion, relaxed 32 placings of 2 pairs of endings, and has a work of separation of 0.77 J/m² for this one", "InAs(100) is made neutral by a partly filled outer plane, and ends, before relaxing and in 2 cells of its face, in In, As₂ at 1.5 Å", "AgCl ends, before relaxing and in one cell of its face, in AgCl, AgCl at 2.8 Å"], "other_endings": [], "bonding": "shortest distance across 2.51 Å (Ag–As, the film's atom first); contacts within 1.17 times their covalent radii and 0.7 Å of both atoms' shortest: Ag–As 6.7 per nm² at 2.51–2.82 Å, Cl–In 5.4 per nm² at 2.58–2.63 Å", "structure": {"cell_A": [[0.0, 8.609, 0.0], [-8.609, 0.0, 0.0], [0.0, 0.0, 57.6]], "symbols": "In As As In In As As In In As As In In As As In In As As In In As As In In As As In In As As In In As As In In As As In In As As In In As As In In As As In In As As In In As As In In As As In Ag Cl Ag Cl Ag Cl Ag Cl Ag Cl Ag Cl Ag Cl Ag Cl Ag Cl Ag Cl Ag Cl Ag Cl Ag Cl Ag Cl Ag Cl Ag Cl Ag Cl Ag Cl Ag Cl Ag Cl Ag Cl Ag Cl Ag Cl Ag Cl Ag Cl Ag Cl Ag Cl Ag Cl Ag Cl Ag Cl Ag Cl Ag Cl Ag Cl Ag Cl Ag Cl Ag Cl Ag Cl Ag Cl Ag Cl Ag Cl", "substrate_atoms": 64, "positions_from_the_learned_potential_A": [[-4.3, 4.3, 6.8], [-6.79, 4.31, 6.93], [-1.81, 4.31, 6.93], [-2.15, 6.46, 8.53], [-2.15, 2.15, 8.53], [-0.0, 2.15, 10.06], [-8.61, 6.46, 10.06], [-4.3, 4.3, 11.57], [-0.0, 4.3, 11.57], [-6.46, 4.3, 13.1], [-2.15, 4.3, 13.1], [-6.46, 2.15, 14.62], [-2.15, 2.15, 14.62], [-0.0, 2.15, 16.14], [0.0, 6.46, 16.14], [-4.3, 4.3, 17.66], [0.0, 4.3, 17.66], [-6.46, 4.3, 19.18], [-2.15, 4.3, 19.18], [-6.46, 2.15, 20.71], [-6.46, 6.46, 20.71], [0.0, 2.15, 22.23], [0.0, 6.46, 22.23], [-4.3, 4.3, 23.75], [0.0, 4.3, 23.75], [-6.49, 4.29, 25.3], [-2.13, 4.29, 25.27], [-2.16, 6.46, 26.74], [-2.11, 2.13, 26.78], [-8.6, 2.04, 28.54], [-0.06, 6.99, 28.25], [-0.06, 4.58, 29.08], [-8.6, 8.61, 6.8], [-2.49, 0.0, 6.93], [-6.11, 0.0, 6.93], [-6.46, 2.16, 8.53], [-6.46, 6.46, 8.53], [-4.3, 6.45, 10.06], [-4.3, 2.16, 10.06], [-0.0, 8.61, 11.57], [-4.3, 8.61, 11.57], [-2.15, 0.0, 13.1], [-6.46, 8.61, 13.1], [-2.15, 6.46, 14.62], [-6.46, 6.46, 14.62], [-4.3, 6.46, 16.14], [-4.3, 2.15, 16.14], [0.0, 0.0, 17.66], [-4.3, 0.0, 17.66], [-2.15, 0.0, 19.18], [-6.46, 0.0, 19.18], [-2.15, 6.46, 20.71], [-2.15, 2.15, 20.71], [-4.3, 6.46, 22.23], [-4.3, 2.15, 22.23], [0.0, 0.0, 23.75], [-4.3, 0.0, 23.75], [-2.15, 0.0, 25.25], [-6.46, 8.59, 25.27], [-6.48, 2.11, 26.78], [-6.49, 6.45, 26.81], [-4.29, 6.2, 28.27], [-4.29, 2.28, 28.21], [-4.27, 8.56, 29.22], [-4.42, 2.7, 50.56], [-7.0, 3.56, 50.8], [-6.99, 3.56, 48.0], [-4.41, 2.7, 47.85], [-4.44, 2.68, 45.11], [-7.03, 3.54, 45.11], [-7.03, 3.54, 42.32], [-4.44, 2.68, 42.32], [-4.44, 2.68, 39.54], [-7.03, 3.54, 39.54], [-7.03, 3.54, 36.76], [-4.44, 2.68, 36.76], [-4.13, 2.66, 34.22], [-6.98, 3.56, 34.09], [-6.82, 2.3, 30.68], [-4.41, 2.57, 31.75], [-0.98, 4.42, 50.56], [-3.56, 5.29, 50.8], [-3.55, 5.28, 48.0], [-0.96, 4.42, 47.85], [-1.0, 4.4, 45.11], [-3.58, 5.27, 45.11], [-3.58, 5.27, 42.32], [-1.0, 4.4, 42.32], [-1.0, 4.4, 39.54], [-3.58, 5.27, 39.54], [-3.58, 5.27, 36.76], [-1.0, 4.4, 36.76], [-0.87, 4.59, 33.85], [-3.47, 5.47, 34.0], [-4.08, 4.25, 29.82], [-1.64, 4.54, 31.12], [-2.7, 7.86, 50.56], [-5.28, 0.12, 50.8], [-5.27, 0.12, 48.0], [-2.68, 7.87, 47.85], [-2.72, 7.85, 45.11], [-5.31, 0.1, 45.11], [-5.31, 0.1, 42.32], [-2.72, 7.85, 42.32], [-2.72, 7.85, 39.54], [-5.31, 0.1, 39.54], [-5.31, 0.1, 36.76], [-2.72, 7.85, 36.76], [-2.67, 8.18, 34.06], [-5.32, 8.57, 34.12], [-4.53, 6.18, 31.71], [-2.65, 8.23, 31.22], [-7.87, 0.98, 50.56], [-1.84, 1.84, 50.8], [-1.83, 1.84, 48.0], [-7.85, 0.98, 47.85], [-7.89, 0.96, 45.11], [-1.86, 1.82, 45.11], [-1.86, 1.82, 42.32], [-7.89, 0.96, 42.32], [-7.89, 0.96, 39.54], [-1.86, 1.82, 39.54], [-1.86, 1.82, 36.76], [-7.89, 0.96, 36.76], [-7.54, 1.08, 33.29], [-1.43, 1.91, 33.71], [-0.94, 1.72, 31.03], [-6.21, 8.32, 30.9], [-6.14, 6.14, 50.56], [-0.11, 7.01, 50.8], [-0.11, 7.0, 48.0], [-6.13, 6.15, 47.85], [-6.17, 6.13, 45.11], [-0.14, 6.99, 45.11], [-0.14, 6.99, 42.32], [-6.17, 6.13, 42.32], [-6.17, 6.13, 39.54], [-0.14, 6.99, 39.54], [-0.14, 6.99, 36.76], [-6.17, 6.13, 36.76], [-6.25, 6.06, 33.99], [-0.09, 7.17, 33.56], [-0.14, 7.32, 30.84], [-6.84, 4.95, 30.98]], "relaxed_positions_A": [[-4.3, 4.3, 6.8], [-6.79, 4.31, 6.93], [-1.81, 4.31, 6.93], [-2.15, 6.46, 8.53], [-2.15, 2.15, 8.53], [-0.0, 2.15, 10.06], [-8.61, 6.46, 10.06], [-4.3, 4.3, 11.57], [0.0, 4.3, 11.57], [-6.46, 4.3, 13.1], [-2.15, 4.3, 13.1], [-6.46, 2.15, 14.62], [-2.15, 2.15, 14.62], [0.0, 2.15, 16.14], [0.0, 6.46, 16.14], [-4.3, 4.3, 17.66], [0.0, 4.3, 17.66], [-6.46, 4.3, 19.18], [-2.15, 4.3, 19.18], [-6.46, 2.15, 20.71], [-6.46, 6.46, 20.71], [0.0, 2.15, 22.23], [0.0, 6.46, 22.23], [-4.3, 4.3, 23.75], [0.0, 4.3, 23.75], [-6.49, 4.3, 25.3], [-2.13, 4.29, 25.28], [-2.17, 6.47, 26.75], [-2.12, 2.13, 26.81], [-8.6, 2.03, 28.55], [-0.06, 6.99, 28.26], [-0.04, 4.57, 29.09], [-8.6, 8.61, 6.8], [-2.49, 0.0, 6.93], [-6.11, 0.0, 6.93], [-6.46, 2.16, 8.53], [-6.46, 6.46, 8.53], [-4.3, 6.45, 10.06], [-4.3, 2.16, 10.06], [0.0, 8.61, 11.57], [-4.3, 8.61, 11.57], [-2.15, 0.0, 13.1], [-6.46, 8.61, 13.1], [-2.15, 6.46, 14.62], [-6.46, 6.46, 14.62], [-4.3, 6.46, 16.14], [-4.3, 2.15, 16.14], [0.0, 0.0, 17.66], [-4.3, 0.0, 17.66], [-2.15, 0.0, 19.18], [-6.46, 0.0, 19.18], [-2.15, 6.46, 20.71], [-2.15, 2.15, 20.71], [-4.3, 6.46, 22.23], [-4.3, 2.15, 22.23], [0.0, 0.0, 23.75], [-4.3, 0.0, 23.75], [-2.15, 0.01, 25.24], [-6.46, 8.59, 25.26], [-6.48, 2.11, 26.8], [-6.49, 6.46, 26.82], [-4.3, 6.21, 28.29], [-4.3, 2.3, 28.25], [-4.28, 8.57, 29.23], [-4.42, 2.69, 50.56], [-7.0, 3.56, 50.8], [-6.99, 3.55, 48.0], [-4.4, 2.7, 47.85], [-4.44, 2.68, 45.11], [-7.02, 3.54, 45.11], [-7.02, 3.54, 42.32], [-4.44, 2.68, 42.32], [-4.44, 2.68, 39.54], [-7.02, 3.54, 39.54], [-7.02, 3.54, 36.75], [-4.44, 2.68, 36.75], [-4.13, 2.7, 34.25], [-7.0, 3.59, 34.11], [-6.79, 2.3, 30.7], [-4.41, 2.57, 31.81], [-0.97, 4.41, 50.56], [-3.55, 5.28, 50.8], [-3.54, 5.28, 48.0], [-0.96, 4.42, 47.85], [-1.0, 4.4, 45.11], [-3.58, 5.26, 45.11], [-3.58, 5.26, 42.32], [-1.0, 4.4, 42.32], [-1.0, 4.4, 39.54], [-3.58, 5.26, 39.54], [-3.58, 5.26, 36.75], [-1.0, 4.4, 36.75], [-0.89, 4.56, 33.83], [-3.47, 5.46, 34.0], [-4.04, 4.25, 29.84], [-1.63, 4.51, 31.12], [-2.7, 7.86, 50.56], [-5.28, 0.11, 50.8], [-5.27, 0.11, 48.0], [-2.68, 7.86, 47.85], [-2.72, 7.84, 45.11], [-5.3, 0.09, 45.11], [-5.3, 0.09, 42.32], [-2.72, 7.84, 42.32], [-2.72, 7.84, 39.54], [-5.3, 0.09, 39.54], [-5.3, 0.09, 36.75], [-2.72, 7.84, 36.75], [-2.65, 8.15, 34.05], [-5.3, 8.55, 34.13], [-4.53, 6.2, 31.72], [-2.66, 8.22, 31.22], [-7.86, 0.97, 50.56], [-1.83, 1.84, 50.8], [-1.82, 1.83, 48.0], [-7.85, 0.97, 47.85], [-7.88, 0.95, 45.11], [-1.86, 1.82, 45.11], [-1.86, 1.82, 42.32], [-7.88, 0.95, 42.32], [-7.88, 0.95, 39.54], [-1.86, 1.82, 39.54], [-1.86, 1.82, 36.75], [-7.88, 0.95, 36.75], [-7.52, 1.08, 33.34], [-1.4, 1.88, 33.67], [-0.94, 1.71, 31.03], [-6.23, 8.3, 30.93], [-6.14, 6.14, 50.56], [-0.11, 7.0, 50.8], [-0.1, 7.0, 48.0], [-6.12, 6.14, 47.85], [-6.16, 6.12, 45.11], [-0.14, 6.98, 45.11], [-0.14, 6.98, 42.32], [-6.16, 6.12, 42.32], [-6.16, 6.12, 39.54], [-0.14, 6.98, 39.54], [-0.14, 6.98, 36.75], [-6.16, 6.12, 36.75], [-6.26, 6.08, 34.0], [-0.11, 7.15, 33.59], [-0.14, 7.36, 30.87], [-6.86, 4.94, 30.99]], "largest_force_eV_per_A": 0.021}, "notes_on_the_results": {"warnings": ["InAs's bare levels, and so the dipole, are those of its partly filled plane, and may be far from a real surface's. So may the line-up, where the crystals hardly bond.", "r²SCAN all but closes InAs's gap, so its edges are less sure.", "The joined cell has rearranged, moving an atom of Ag in AgCl by 2.7 Å, and another search could end elsewhere.", "Alone, the slab of InAs has rearranged, moving an atom of In by 1.2 Å, much as in the joined cell. Its bare levels are that slab's, and the work is measured against it."]}, "run_times": ["structure search with the learned potential PET-MAD and D3 (144 atoms): 225 s on 16 vCPUs (Intel Xeon).", "r²SCAN+rVV10 potentials and edges of a bulk crystal in our DFT code, 2 runs (2 atoms): 4 to 7 s each on 16 vCPUs (AMD EPYC, Intel Xeon).", "HSE06 band edges of a bulk crystal in our DFT code, 2 runs (2 atoms): 6 to 9 s each on 16 vCPUs (AMD EPYC, Intel Xeon).", "r²SCAN+rVV10 relaxation of a slab in our DFT code, 3 runs (64 to 144 atoms): 68 to 365 s each on 16 vCPUs (Intel Xeon).", "r²SCAN+rVV10 single point of a slab in our DFT code (144 atoms): 348 s on 60 vCPUs (Intel Xeon).", "r²SCAN+rVV10 single point of a slab in our DFT code, 2 runs (64 to 80 atoms): 122 to 184 s each on 16 vCPUs (Intel Xeon)."]}